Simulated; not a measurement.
{"series": "Thermal ALD from Ti(CH3CH(CH3)O)4 and SiCl4 and then H2", "what_changes": "the film or its face", "about": "These values are gathered from the members' own records, and the series may have further members that aren't given here. A pair of members is compared in the methods that have both. The methods disagree on it if two put it in opposite orders, each by more than any stated margin, and it's otherwise too close to tell if one is within that margin. Signs are counted likewise. A percentage is null where the mean size is within the margin. Agreement between methods doesn't show that they're right.", "quantities": [{"quantity": "the lowest temperature at which the precursor by itself goes on depositing its metal, or a carbide, nitride, oxide or phosphide of it, in K", "methods_and_checks": ["Our own mean-field simulations of thermal ALD on one face of the film, every 25 °C from 50 to 650 °C, with rate constants from plane-wave DFT: rev-vdW-DF2's structures and vibrations, and each functional's single points. Doses are 10 Pa of the precursor for 2 s and 100 Pa of each co-reactant for 10 s. optB88-vdW is close kin to rev-vdW-DF2, and RPBE has no dispersion, which can give a molecule a false barrier to landing. The model has only the film's own surface and buries free carbon only where a quantity says so, so it can miss the decomposition that ends a real window. It assumes that by-products never return, so that an uphill cycle can run, that a dose of Si or B limits itself, and that just one layer of a compound film can react in a cycle, and mixes freely. It also assumes that H and a co-reactant's own species don't crowd the precursor's, though in DFT's layers they do. Many windows rest on that, so a note gives rev-vdW-DF2's value with shared crowding where it differs. Each cycle has its own list of steps, whose choice can change a carbon-bearing precursor's growth hundreds of times, and decide whether there is any. A full layer can jam, since a step's products need their whole size in it, which can give a false lack of growth. Growth can be very sensitive to those sizes: making one residue 7% smaller cut one cycle's a hundredfold, and giving fragments that differ only in H their own sizes, in place of one, moved some onsets by over 200 K, in several functionals alike. Growth counts as the film's where it's near its composition, the precursor doesn't go on depositing with its residues, and no one foreign solid stays favoured, with over one atom a nm² of its foreign elements on the face, through all the doses (in unlimited growth, the precursor's) of the last cycle, or of most of the last ones where they swing. One usually is after some dose, so a real film may be impure. Growth doesn't count as self-limited where a longer dose of the precursor, or of a co-reactant with Al or Zn, was found to raise the deposit steeply, to several layers. All four functionals put every checked deposition from a halide, a carbonyl or RuO4 too far uphill, by about half of its enthalpy's mean size, so a lack of growth, or etching, may be false even where they agree. This model missed our pass mark against published processes (70% of each outcome right, and temperatures within 50 K, better than guessing their median and 75% in order). So did an earlier version, whose cases guided its changes. It ran at its own doses, on flat faces, and is fitted to no case, but wasn't built blind to any. Growth counted, self-limited or not, at any temperature that the paper tried, unless one foreign solid stayed favoured. The figures are rev-vdW-DF2's. Its new cases are too few for a pass. Of 6 processes that grew the metal, it grew it in 3, but all of those are just old cases with one more dose. In 6 that grew an oxide or a nitride, it grew no metal, but nothing else either. For 7 precursors, its temperatures of decomposition were a mean 219 K from the published ones (42% of the absolute temperature; +162 K with its sign), or 120 K (23%; +40 K) if their carbon can become graphite, against 85 K for guessing their median. Many of the published ones are only upper bounds, and one is disputed. On the old cases, which are no test of the changes, it grew the metal in 19 of the 24 that did (RPBE in 4, and rev-vdW-DF2 in 2 if every adsorbate crowds every other), and wrongly in 3 of the 11 that didn't. It was off by 78 K (16%; +58 K) in 18 lowest reported temperatures of growth, against 47 K for guessing, and by 267 K (50%; +255 K) in 8 of decomposition, or 126 K (24%; +37 K) with graphite, against 86 K. Temperatures outside 50 to 650 °C count as those ends, and without graphite 9 of the 15 precursors didn't decompose below 650 °C. Most of the processes that grew the metal burn the ligands of Ru, Rh or Ir, and none confirms the model's growth from a chloride, or of a silicide or an aluminide. The model also missed our pass mark on published processes for Co, Cu, Ni, Pt, W and four nitrides, with no silicide or aluminide among them. They were listed beforehand, but the model was then changed after runs on closely related cycles, and a few weren't calculated. In rev-vdW-DF2 it grew the metal in 13 of 15 that did (7 if every adsorbate crowds every other, and 4 in RPBE), though two of those were only a Cu precursor's own decomposition. The count stayed at 13 until more of nitrogen's steps were added, which made it 14, but that came after these results had been seen, so the gain is no test. It grew the metal in just 2 of 12 more that had been set aside as poorer tests. It grew a conducting nitride in 2 of 10 that did, and only from 450 °C. Of 28 that gave an oxide, another nitride or nothing, it wrongly grew the conductor in 11 (4 with that crowding), and nothing in 14. With O₂ or O₃ as the only co-reactant, all 12 processes of Co, Cu, Ni and W really gave oxides, but it gave the metal in 7. It was off by a mean 122 K (23% of the absolute temperature; +89 K with its sign) in 11 lowest reported temperatures of growth, most of all on the nitrides, against 79 K for guessing their median. In 11 temperatures of decomposition, many only bounds and none on Cu or Ni, it was off by 264 K (51%; +264 K), or 135 K (26%; +84 K) with graphite, against 66 K. Those figures count as 650 °C the 2 that didn't grow below that, and the 7 that didn't decompose (1 with graphite)."], "members": [{"member": "C49-TiSi₂(021)", "note": "No temperature can be given in RPBE. With shared crowding, 648 K. Any metal from the precursor by itself grows at this compound face's rates, though it would soon cover the face, so such growth may be false. The precursor's carbon has no sink in the model's main runs, so any that stays shuts the face, and limits the growth by assumption. A lack of deposition by the precursor alone, or a window's upper end, is therefore no sign that it's stable. In the other limit, if its carbon can also become graphite with no barrier, which may be too easy, the precursor alone first goes on depositing at 200 °C in rev-vdW-DF2. Only bare C atoms and chains become graphite, so any other fragments can jam the face, and delay that by over 100 K.", "rev-vdW-DF2": 598.0, "r²SCAN+rVV10": 648.0, "optB88-vdW": 698.0}, {"member": "C54-TiSi₂(111)", "note": "No temperature can be given in rev-vdW-DF2, r²SCAN+rVV10, optB88-vdW and RPBE. The precursor's carbon has no sink in the model's main runs, so any that stays shuts the face, and limits the growth by assumption. A lack of deposition by the precursor alone, or a window's upper end, is therefore no sign that it's stable. In the other limit, if its carbon can also become graphite with no barrier, which may be too easy, the precursor alone first goes on depositing at 650 °C in rev-vdW-DF2. Only bare C atoms and chains become graphite, so any other fragments can jam the face, and delay that by over 100 K. Near or below the simulated amounts of O*, DFT's layers rebuild the face or react, so their saturation is unsure, and a real face may go on reacting."}, {"member": "C54-TiSi₂(131)", "note": "No temperature can be given in rev-vdW-DF2 and r²SCAN+rVV10. With shared crowding, 823 K. Any metal from the precursor by itself grows at this compound face's rates, though it would soon cover the face, so such growth may be false. The precursor's carbon has no sink in the model's main runs, so any that stays shuts the face, and limits the growth by assumption. A lack of deposition by the precursor alone, or a window's upper end, is therefore no sign that it's stable. In the other limit, if its carbon can also become graphite with no barrier, which may be too easy, the precursor alone first goes on depositing at 300 °C in rev-vdW-DF2. Only bare C atoms and chains become graphite, so any other fragments can jam the face, and delay that by over 100 K. Near or below the simulated amounts of O*, DFT's layers rebuild the face or react, so their saturation is unsure, and a real face may go on reacting.", "optB88-vdW": 898.0, "RPBE": 573.0}, {"member": "Ti₅Si₃(0001)", "note": "No temperature can be given in rev-vdW-DF2, r²SCAN+rVV10, optB88-vdW and RPBE. The precursor's carbon has no sink in the model's main runs, so any that stays shuts the face, and limits the growth by assumption. A lack of deposition by the precursor alone, or a window's upper end, is therefore no sign that it's stable. In the other limit, if its carbon can also become graphite with no barrier, which may be too easy, the precursor alone still stops up to 650 °C in rev-vdW-DF2. Other residues, or fragments that don't reach bare C, can still shut the face, so that is no sign of stability either."}]}, {"quantity": "the lowest temperature at which one dose of the precursor by itself leaves a C atom a nm² in broken ligands, in K", "methods_and_checks": ["Our own mean-field simulations of thermal ALD on one face of the film, every 25 °C from 50 to 650 °C, with rate constants from plane-wave DFT: rev-vdW-DF2's structures and vibrations, and each functional's single points. Doses are 10 Pa of the precursor for 2 s and 100 Pa of each co-reactant for 10 s. optB88-vdW is close kin to rev-vdW-DF2, and RPBE has no dispersion, which can give a molecule a false barrier to landing. The model has only the film's own surface and buries free carbon only where a quantity says so, so it can miss the decomposition that ends a real window. It assumes that by-products never return, so that an uphill cycle can run, that a dose of Si or B limits itself, and that just one layer of a compound film can react in a cycle, and mixes freely. It also assumes that H and a co-reactant's own species don't crowd the precursor's, though in DFT's layers they do. Many windows rest on that, so a note gives rev-vdW-DF2's value with shared crowding where it differs. Each cycle has its own list of steps, whose choice can change a carbon-bearing precursor's growth hundreds of times, and decide whether there is any. A full layer can jam, since a step's products need their whole size in it, which can give a false lack of growth. Growth can be very sensitive to those sizes: making one residue 7% smaller cut one cycle's a hundredfold, and giving fragments that differ only in H their own sizes, in place of one, moved some onsets by over 200 K, in several functionals alike. Growth counts as the film's where it's near its composition, the precursor doesn't go on depositing with its residues, and no one foreign solid stays favoured, with over one atom a nm² of its foreign elements on the face, through all the doses (in unlimited growth, the precursor's) of the last cycle, or of most of the last ones where they swing. One usually is after some dose, so a real film may be impure. Growth doesn't count as self-limited where a longer dose of the precursor, or of a co-reactant with Al or Zn, was found to raise the deposit steeply, to several layers. All four functionals put every checked deposition from a halide, a carbonyl or RuO4 too far uphill, by about half of its enthalpy's mean size, so a lack of growth, or etching, may be false even where they agree. This model missed our pass mark against published processes (70% of each outcome right, and temperatures within 50 K, better than guessing their median and 75% in order). So did an earlier version, whose cases guided its changes. It ran at its own doses, on flat faces, and is fitted to no case, but wasn't built blind to any. Growth counted, self-limited or not, at any temperature that the paper tried, unless one foreign solid stayed favoured. The figures are rev-vdW-DF2's. Its new cases are too few for a pass. Of 6 processes that grew the metal, it grew it in 3, but all of those are just old cases with one more dose. In 6 that grew an oxide or a nitride, it grew no metal, but nothing else either. For 7 precursors, its temperatures of decomposition were a mean 219 K from the published ones (42% of the absolute temperature; +162 K with its sign), or 120 K (23%; +40 K) if their carbon can become graphite, against 85 K for guessing their median. Many of the published ones are only upper bounds, and one is disputed. On the old cases, which are no test of the changes, it grew the metal in 19 of the 24 that did (RPBE in 4, and rev-vdW-DF2 in 2 if every adsorbate crowds every other), and wrongly in 3 of the 11 that didn't. It was off by 78 K (16%; +58 K) in 18 lowest reported temperatures of growth, against 47 K for guessing, and by 267 K (50%; +255 K) in 8 of decomposition, or 126 K (24%; +37 K) with graphite, against 86 K. Temperatures outside 50 to 650 °C count as those ends, and without graphite 9 of the 15 precursors didn't decompose below 650 °C. Most of the processes that grew the metal burn the ligands of Ru, Rh or Ir, and none confirms the model's growth from a chloride, or of a silicide or an aluminide. The model also missed our pass mark on published processes for Co, Cu, Ni, Pt, W and four nitrides, with no silicide or aluminide among them. They were listed beforehand, but the model was then changed after runs on closely related cycles, and a few weren't calculated. In rev-vdW-DF2 it grew the metal in 13 of 15 that did (7 if every adsorbate crowds every other, and 4 in RPBE), though two of those were only a Cu precursor's own decomposition. The count stayed at 13 until more of nitrogen's steps were added, which made it 14, but that came after these results had been seen, so the gain is no test. It grew the metal in just 2 of 12 more that had been set aside as poorer tests. It grew a conducting nitride in 2 of 10 that did, and only from 450 °C. Of 28 that gave an oxide, another nitride or nothing, it wrongly grew the conductor in 11 (4 with that crowding), and nothing in 14. With O₂ or O₃ as the only co-reactant, all 12 processes of Co, Cu, Ni and W really gave oxides, but it gave the metal in 7. It was off by a mean 122 K (23% of the absolute temperature; +89 K with its sign) in 11 lowest reported temperatures of growth, most of all on the nitrides, against 79 K for guessing their median. In 11 temperatures of decomposition, many only bounds and none on Cu or Ni, it was off by 264 K (51%; +264 K), or 135 K (26%; +84 K) with graphite, against 66 K. Those figures count as 650 °C the 2 that didn't grow below that, and the 7 that didn't decompose (1 with graphite)."], "members": [{"member": "C49-TiSi₂(021)", "note": "None up to 923 K in RPBE. Any metal from the precursor by itself grows at this compound face's rates, though it would soon cover the face, so such growth may be false. The precursor's carbon has no sink in the model's main runs, so any that stays shuts the face, and limits the growth by assumption. A lack of deposition by the precursor alone, or a window's upper end, is therefore no sign that it's stable. In the other limit, if its carbon can also become graphite with no barrier, which may be too easy, the precursor alone first goes on depositing at 200 °C in rev-vdW-DF2. Only bare C atoms and chains become graphite, so any other fragments can jam the face, and delay that by over 100 K.", "rev-vdW-DF2": 398.0, "r²SCAN+rVV10": 448.0, "optB88-vdW": 448.0}, {"member": "C54-TiSi₂(111)", "note": "None up to 923 K in RPBE. With shared crowding, 398 K. The precursor's carbon has no sink in the model's main runs, so any that stays shuts the face, and limits the growth by assumption. A lack of deposition by the precursor alone, or a window's upper end, is therefore no sign that it's stable. In the other limit, if its carbon can also become graphite with no barrier, which may be too easy, the precursor alone first goes on depositing at 650 °C in rev-vdW-DF2. Only bare C atoms and chains become graphite, so any other fragments can jam the face, and delay that by over 100 K. Near or below the simulated amounts of O*, DFT's layers rebuild the face or react, so their saturation is unsure, and a real face may go on reacting.", "rev-vdW-DF2": 373.0, "r²SCAN+rVV10": 398.0, "optB88-vdW": 398.0}, {"member": "C54-TiSi₂(131)", "note": "Perhaps lower in rev-vdW-DF2, r²SCAN+rVV10 and optB88-vdW. With shared crowding, 498 K. Any metal from the precursor by itself grows at this compound face's rates, though it would soon cover the face, so such growth may be false. The precursor's carbon has no sink in the model's main runs, so any that stays shuts the face, and limits the growth by assumption. A lack of deposition by the precursor alone, or a window's upper end, is therefore no sign that it's stable. In the other limit, if its carbon can also become graphite with no barrier, which may be too easy, the precursor alone first goes on depositing at 300 °C in rev-vdW-DF2. Only bare C atoms and chains become graphite, so any other fragments can jam the face, and delay that by over 100 K. Near or below the simulated amounts of O*, DFT's layers rebuild the face or react, so their saturation is unsure, and a real face may go on reacting.", "rev-vdW-DF2": 323.0, "r²SCAN+rVV10": 323.0, "optB88-vdW": 323.0, "RPBE": 648.0}, {"member": "Ti₅Si₃(0001)", "note": "None up to 923 K in RPBE. Perhaps lower in rev-vdW-DF2, r²SCAN+rVV10 and optB88-vdW. The precursor's carbon has no sink in the model's main runs, so any that stays shuts the face, and limits the growth by assumption. A lack of deposition by the precursor alone, or a window's upper end, is therefore no sign that it's stable. In the other limit, if its carbon can also become graphite with no barrier, which may be too easy, the precursor alone still stops up to 650 °C in rev-vdW-DF2. Other residues, or fragments that don't reach bare C, can still shut the face, so that is no sign of stability either.", "rev-vdW-DF2": 323.0, "r²SCAN+rVV10": 323.0, "optB88-vdW": 323.0}], "agreement": {"margin": 25.0, "all methods but RPBE": {"on_each_member's_sign": {"agree": 4, "disagree": 0}, "on_each_pair's_order": {"agree": 4, "disagree": 0, "too_close_to_tell": 2}}, "all methods": {"on_each_member's_sign": {"agree": 4, "disagree": 0}, "on_each_pair's_order": {"agree": 4, "disagree": 0, "too_close_to_tell": 2}}, "r²SCAN+rVV10 against rev-vdW-DF2": {"on_each_member's_sign": {"agree": 4, "disagree": 0}, "on_each_pair's_order": {"agree": 4, "disagree": 0, "too_close_to_tell": 2}, "mean_difference": 18.8, "mean_absolute_difference_as_percent_of_the_mean_size": 5.3, "mean_absolute_difference_in_changes_between_members_as_percent_of_their_mean_size": 63.6}, "optB88-vdW against rev-vdW-DF2": {"on_each_member's_sign": {"agree": 4, "disagree": 0}, "on_each_pair's_order": {"agree": 4, "disagree": 0, "too_close_to_tell": 2}, "mean_difference": 18.8, "mean_absolute_difference_as_percent_of_the_mean_size": 5.3, "mean_absolute_difference_in_changes_between_members_as_percent_of_their_mean_size": 63.6}}}, {"quantity": "the lowest temperature at which the precursor by itself goes on depositing if its carbon can also become graphite with no barrier, in K", "methods_and_checks": ["Our own mean-field simulations of thermal ALD on one face of the film, every 25 °C from 50 to 650 °C, with rate constants from plane-wave DFT: rev-vdW-DF2's structures and vibrations, and each functional's single points. Doses are 10 Pa of the precursor for 2 s and 100 Pa of each co-reactant for 10 s. optB88-vdW is close kin to rev-vdW-DF2, and RPBE has no dispersion, which can give a molecule a false barrier to landing. The model has only the film's own surface and buries free carbon only where a quantity says so, so it can miss the decomposition that ends a real window. It assumes that by-products never return, so that an uphill cycle can run, that a dose of Si or B limits itself, and that just one layer of a compound film can react in a cycle, and mixes freely. It also assumes that H and a co-reactant's own species don't crowd the precursor's, though in DFT's layers they do. Many windows rest on that, so a note gives rev-vdW-DF2's value with shared crowding where it differs. Each cycle has its own list of steps, whose choice can change a carbon-bearing precursor's growth hundreds of times, and decide whether there is any. A full layer can jam, since a step's products need their whole size in it, which can give a false lack of growth. Growth can be very sensitive to those sizes: making one residue 7% smaller cut one cycle's a hundredfold, and giving fragments that differ only in H their own sizes, in place of one, moved some onsets by over 200 K, in several functionals alike. Growth counts as the film's where it's near its composition, the precursor doesn't go on depositing with its residues, and no one foreign solid stays favoured, with over one atom a nm² of its foreign elements on the face, through all the doses (in unlimited growth, the precursor's) of the last cycle, or of most of the last ones where they swing. One usually is after some dose, so a real film may be impure. Growth doesn't count as self-limited where a longer dose of the precursor, or of a co-reactant with Al or Zn, was found to raise the deposit steeply, to several layers. All four functionals put every checked deposition from a halide, a carbonyl or RuO4 too far uphill, by about half of its enthalpy's mean size, so a lack of growth, or etching, may be false even where they agree. This model missed our pass mark against published processes (70% of each outcome right, and temperatures within 50 K, better than guessing their median and 75% in order). So did an earlier version, whose cases guided its changes. It ran at its own doses, on flat faces, and is fitted to no case, but wasn't built blind to any. Growth counted, self-limited or not, at any temperature that the paper tried, unless one foreign solid stayed favoured. The figures are rev-vdW-DF2's. Its new cases are too few for a pass. Of 6 processes that grew the metal, it grew it in 3, but all of those are just old cases with one more dose. In 6 that grew an oxide or a nitride, it grew no metal, but nothing else either. For 7 precursors, its temperatures of decomposition were a mean 219 K from the published ones (42% of the absolute temperature; +162 K with its sign), or 120 K (23%; +40 K) if their carbon can become graphite, against 85 K for guessing their median. Many of the published ones are only upper bounds, and one is disputed. On the old cases, which are no test of the changes, it grew the metal in 19 of the 24 that did (RPBE in 4, and rev-vdW-DF2 in 2 if every adsorbate crowds every other), and wrongly in 3 of the 11 that didn't. It was off by 78 K (16%; +58 K) in 18 lowest reported temperatures of growth, against 47 K for guessing, and by 267 K (50%; +255 K) in 8 of decomposition, or 126 K (24%; +37 K) with graphite, against 86 K. Temperatures outside 50 to 650 °C count as those ends, and without graphite 9 of the 15 precursors didn't decompose below 650 °C. Most of the processes that grew the metal burn the ligands of Ru, Rh or Ir, and none confirms the model's growth from a chloride, or of a silicide or an aluminide. The model also missed our pass mark on published processes for Co, Cu, Ni, Pt, W and four nitrides, with no silicide or aluminide among them. They were listed beforehand, but the model was then changed after runs on closely related cycles, and a few weren't calculated. In rev-vdW-DF2 it grew the metal in 13 of 15 that did (7 if every adsorbate crowds every other, and 4 in RPBE), though two of those were only a Cu precursor's own decomposition. The count stayed at 13 until more of nitrogen's steps were added, which made it 14, but that came after these results had been seen, so the gain is no test. It grew the metal in just 2 of 12 more that had been set aside as poorer tests. It grew a conducting nitride in 2 of 10 that did, and only from 450 °C. Of 28 that gave an oxide, another nitride or nothing, it wrongly grew the conductor in 11 (4 with that crowding), and nothing in 14. With O₂ or O₃ as the only co-reactant, all 12 processes of Co, Cu, Ni and W really gave oxides, but it gave the metal in 7. It was off by a mean 122 K (23% of the absolute temperature; +89 K with its sign) in 11 lowest reported temperatures of growth, most of all on the nitrides, against 79 K for guessing their median. In 11 temperatures of decomposition, many only bounds and none on Cu or Ni, it was off by 264 K (51%; +264 K), or 135 K (26%; +84 K) with graphite, against 66 K. Those figures count as 650 °C the 2 that didn't grow below that, and the 7 that didn't decompose (1 with graphite)."], "members": [{"member": "C49-TiSi₂(021)", "note": "No temperature can be given in RPBE. With shared crowding, 498 K. Any metal from the precursor by itself grows at this compound face's rates, though it would soon cover the face, so such growth may be false. The precursor's carbon has no sink in the model's main runs, so any that stays shuts the face, and limits the growth by assumption. A lack of deposition by the precursor alone, or a window's upper end, is therefore no sign that it's stable. In the other limit, if its carbon can also become graphite with no barrier, which may be too easy, the precursor alone first goes on depositing at 200 °C in rev-vdW-DF2. Only bare C atoms and chains become graphite, so any other fragments can jam the face, and delay that by over 100 K.", "rev-vdW-DF2": 473.0, "r²SCAN+rVV10": 523.0, "optB88-vdW": 498.0}, {"member": "C54-TiSi₂(111)", "note": "No temperature can be given in r²SCAN+rVV10, optB88-vdW and RPBE. With shared crowding, none. The precursor's carbon has no sink in the model's main runs, so any that stays shuts the face, and limits the growth by assumption. A lack of deposition by the precursor alone, or a window's upper end, is therefore no sign that it's stable. In the other limit, if its carbon can also become graphite with no barrier, which may be too easy, the precursor alone first goes on depositing at 650 °C in rev-vdW-DF2. Only bare C atoms and chains become graphite, so any other fragments can jam the face, and delay that by over 100 K. Near or below the simulated amounts of O*, DFT's layers rebuild the face or react, so their saturation is unsure, and a real face may go on reacting.", "rev-vdW-DF2": 923.0}, {"member": "C54-TiSi₂(131)", "note": "Any metal from the precursor by itself grows at this compound face's rates, though it would soon cover the face, so such growth may be false. The precursor's carbon has no sink in the model's main runs, so any that stays shuts the face, and limits the growth by assumption. A lack of deposition by the precursor alone, or a window's upper end, is therefore no sign that it's stable. In the other limit, if its carbon can also become graphite with no barrier, which may be too easy, the precursor alone first goes on depositing at 300 °C in rev-vdW-DF2. Only bare C atoms and chains become graphite, so any other fragments can jam the face, and delay that by over 100 K. Near or below the simulated amounts of O*, DFT's layers rebuild the face or react, so their saturation is unsure, and a real face may go on reacting.", "rev-vdW-DF2": 573.0, "r²SCAN+rVV10": 723.0, "optB88-vdW": 548.0, "RPBE": 523.0}, {"member": "Ti₅Si₃(0001)", "note": "No temperature can be given in rev-vdW-DF2, r²SCAN+rVV10, optB88-vdW and RPBE. The precursor's carbon has no sink in the model's main runs, so any that stays shuts the face, and limits the growth by assumption. A lack of deposition by the precursor alone, or a window's upper end, is therefore no sign that it's stable. In the other limit, if its carbon can also become graphite with no barrier, which may be too easy, the precursor alone still stops up to 650 °C in rev-vdW-DF2. Other residues, or fragments that don't reach bare C, can still shut the face, so that is no sign of stability either."}], "agreement": {"margin": 25.0, "all methods but RPBE": {"on_each_member's_sign": {"agree": 2, "disagree": 0}, "on_each_pair's_order": {"agree": 1, "disagree": 0}}, "all methods": {"on_each_member's_sign": {"agree": 2, "disagree": 0}, "on_each_pair's_order": {"agree": 1, "disagree": 0}}, "r²SCAN+rVV10 against rev-vdW-DF2": {"on_each_member's_sign": {"agree": 2, "disagree": 0}, "on_each_pair's_order": {"agree": 1, "disagree": 0}, "mean_difference": 100.0, "mean_absolute_difference_as_percent_of_the_mean_size": 19.1, "mean_absolute_difference_in_changes_between_members_as_percent_of_their_mean_size": 100.0}, "optB88-vdW against rev-vdW-DF2": {"on_each_member's_sign": {"agree": 2, "disagree": 0}, "on_each_pair's_order": {"agree": 1, "disagree": 0}, "mean_difference": 0.0, "mean_absolute_difference_as_percent_of_the_mean_size": 4.8, "mean_absolute_difference_in_changes_between_members_as_percent_of_their_mean_size": 50.0}}}, {"quantity": "the width of the film's window of self-limited growth up to 400 °C, in K (25 for each temperature in it)", "methods_and_checks": ["Our own mean-field simulations of thermal ALD on one face of the film, every 25 °C from 50 to 650 °C, with rate constants from plane-wave DFT: rev-vdW-DF2's structures and vibrations, and each functional's single points. Doses are 10 Pa of the precursor for 2 s and 100 Pa of each co-reactant for 10 s. optB88-vdW is close kin to rev-vdW-DF2, and RPBE has no dispersion, which can give a molecule a false barrier to landing. The model has only the film's own surface and buries free carbon only where a quantity says so, so it can miss the decomposition that ends a real window. It assumes that by-products never return, so that an uphill cycle can run, that a dose of Si or B limits itself, and that just one layer of a compound film can react in a cycle, and mixes freely. It also assumes that H and a co-reactant's own species don't crowd the precursor's, though in DFT's layers they do. Many windows rest on that, so a note gives rev-vdW-DF2's value with shared crowding where it differs. Each cycle has its own list of steps, whose choice can change a carbon-bearing precursor's growth hundreds of times, and decide whether there is any. A full layer can jam, since a step's products need their whole size in it, which can give a false lack of growth. Growth can be very sensitive to those sizes: making one residue 7% smaller cut one cycle's a hundredfold, and giving fragments that differ only in H their own sizes, in place of one, moved some onsets by over 200 K, in several functionals alike. Growth counts as the film's where it's near its composition, the precursor doesn't go on depositing with its residues, and no one foreign solid stays favoured, with over one atom a nm² of its foreign elements on the face, through all the doses (in unlimited growth, the precursor's) of the last cycle, or of most of the last ones where they swing. One usually is after some dose, so a real film may be impure. Growth doesn't count as self-limited where a longer dose of the precursor, or of a co-reactant with Al or Zn, was found to raise the deposit steeply, to several layers. All four functionals put every checked deposition from a halide, a carbonyl or RuO4 too far uphill, by about half of its enthalpy's mean size, so a lack of growth, or etching, may be false even where they agree. This model missed our pass mark against published processes (70% of each outcome right, and temperatures within 50 K, better than guessing their median and 75% in order). So did an earlier version, whose cases guided its changes. It ran at its own doses, on flat faces, and is fitted to no case, but wasn't built blind to any. Growth counted, self-limited or not, at any temperature that the paper tried, unless one foreign solid stayed favoured. The figures are rev-vdW-DF2's. Its new cases are too few for a pass. Of 6 processes that grew the metal, it grew it in 3, but all of those are just old cases with one more dose. In 6 that grew an oxide or a nitride, it grew no metal, but nothing else either. For 7 precursors, its temperatures of decomposition were a mean 219 K from the published ones (42% of the absolute temperature; +162 K with its sign), or 120 K (23%; +40 K) if their carbon can become graphite, against 85 K for guessing their median. Many of the published ones are only upper bounds, and one is disputed. On the old cases, which are no test of the changes, it grew the metal in 19 of the 24 that did (RPBE in 4, and rev-vdW-DF2 in 2 if every adsorbate crowds every other), and wrongly in 3 of the 11 that didn't. It was off by 78 K (16%; +58 K) in 18 lowest reported temperatures of growth, against 47 K for guessing, and by 267 K (50%; +255 K) in 8 of decomposition, or 126 K (24%; +37 K) with graphite, against 86 K. Temperatures outside 50 to 650 °C count as those ends, and without graphite 9 of the 15 precursors didn't decompose below 650 °C. Most of the processes that grew the metal burn the ligands of Ru, Rh or Ir, and none confirms the model's growth from a chloride, or of a silicide or an aluminide. The model also missed our pass mark on published processes for Co, Cu, Ni, Pt, W and four nitrides, with no silicide or aluminide among them. They were listed beforehand, but the model was then changed after runs on closely related cycles, and a few weren't calculated. In rev-vdW-DF2 it grew the metal in 13 of 15 that did (7 if every adsorbate crowds every other, and 4 in RPBE), though two of those were only a Cu precursor's own decomposition. The count stayed at 13 until more of nitrogen's steps were added, which made it 14, but that came after these results had been seen, so the gain is no test. It grew the metal in just 2 of 12 more that had been set aside as poorer tests. It grew a conducting nitride in 2 of 10 that did, and only from 450 °C. Of 28 that gave an oxide, another nitride or nothing, it wrongly grew the conductor in 11 (4 with that crowding), and nothing in 14. With O₂ or O₃ as the only co-reactant, all 12 processes of Co, Cu, Ni and W really gave oxides, but it gave the metal in 7. It was off by a mean 122 K (23% of the absolute temperature; +89 K with its sign) in 11 lowest reported temperatures of growth, most of all on the nitrides, against 79 K for guessing their median. In 11 temperatures of decomposition, many only bounds and none on Cu or Ni, it was off by 264 K (51%; +264 K), or 135 K (26%; +84 K) with graphite, against 66 K. Those figures count as 650 °C the 2 that didn't grow below that, and the 7 that didn't decompose (1 with graphite)."], "members": [{"member": "C49-TiSi₂(021)", "note": "Any metal from the precursor by itself grows at this compound face's rates, though it would soon cover the face, so such growth may be false. The precursor's carbon has no sink in the model's main runs, so any that stays shuts the face, and limits the growth by assumption. A lack of deposition by the precursor alone, or a window's upper end, is therefore no sign that it's stable. In the other limit, if its carbon can also become graphite with no barrier, which may be too easy, the precursor alone first goes on depositing at 200 °C in rev-vdW-DF2. Only bare C atoms and chains become graphite, so any other fragments can jam the face, and delay that by over 100 K.", "rev-vdW-DF2": 0.0, "r²SCAN+rVV10": 0.0, "optB88-vdW": 0.0, "RPBE": 0.0}, {"member": "C54-TiSi₂(111)", "note": "The precursor's carbon has no sink in the model's main runs, so any that stays shuts the face, and limits the growth by assumption. A lack of deposition by the precursor alone, or a window's upper end, is therefore no sign that it's stable. In the other limit, if its carbon can also become graphite with no barrier, which may be too easy, the precursor alone first goes on depositing at 650 °C in rev-vdW-DF2. Only bare C atoms and chains become graphite, so any other fragments can jam the face, and delay that by over 100 K. Near or below the simulated amounts of O* and Si*, DFT's layers rebuild the face or react, so their saturation is unsure, and a real face may go on reacting.", "rev-vdW-DF2": 0.0, "r²SCAN+rVV10": 0.0, "optB88-vdW": 0.0, "RPBE": 0.0}, {"member": "C54-TiSi₂(131)", "note": "Any metal from the precursor by itself grows at this compound face's rates, though it would soon cover the face, so such growth may be false. The precursor's carbon has no sink in the model's main runs, so any that stays shuts the face, and limits the growth by assumption. A lack of deposition by the precursor alone, or a window's upper end, is therefore no sign that it's stable. In the other limit, if its carbon can also become graphite with no barrier, which may be too easy, the precursor alone first goes on depositing at 300 °C in rev-vdW-DF2. Only bare C atoms and chains become graphite, so any other fragments can jam the face, and delay that by over 100 K. Near or below the simulated amounts of O*, DFT's layers rebuild the face or react, so their saturation is unsure, and a real face may go on reacting.", "rev-vdW-DF2": 0.0, "r²SCAN+rVV10": 0.0, "optB88-vdW": 0.0, "RPBE": 0.0}, {"member": "Ti₅Si₃(0001)", "note": "The precursor's carbon has no sink in the model's main runs, so any that stays shuts the face, and limits the growth by assumption. A lack of deposition by the precursor alone, or a window's upper end, is therefore no sign that it's stable. In the other limit, if its carbon can also become graphite with no barrier, which may be too easy, the precursor alone still stops up to 650 °C in rev-vdW-DF2. Other residues, or fragments that don't reach bare C, can still shut the face, so that is no sign of stability either. In rev-vdW-DF2 at 350 to 400 °C a dose converts or removes nearly all of the main solid in the one layer within reach, so with a deeper reach it might go on.", "rev-vdW-DF2": 0.0, "r²SCAN+rVV10": 0.0, "optB88-vdW": 0.0, "RPBE": 0.0}], "agreement": {"margin": 25.0, "all methods but RPBE": {"on_each_member's_sign": {"agree": 0, "disagree": 0, "too_close_to_tell": 4}, "on_each_pair's_order": {"agree": 0, "disagree": 0, "too_close_to_tell": 6}}, "all methods": {"on_each_member's_sign": {"agree": 0, "disagree": 0, "too_close_to_tell": 4}, "on_each_pair's_order": {"agree": 0, "disagree": 0, "too_close_to_tell": 6}}, "r²SCAN+rVV10 against rev-vdW-DF2": {"on_each_member's_sign": {"agree": 0, "disagree": 0, "too_close_to_tell": 4}, "on_each_pair's_order": {"agree": 0, "disagree": 0, "too_close_to_tell": 6}, "mean_difference": 0.0, "mean_absolute_difference_as_percent_of_the_mean_size": null, "mean_absolute_difference_in_changes_between_members_as_percent_of_their_mean_size": null}, "optB88-vdW against rev-vdW-DF2": {"on_each_member's_sign": {"agree": 0, "disagree": 0, "too_close_to_tell": 4}, "on_each_pair's_order": {"agree": 0, "disagree": 0, "too_close_to_tell": 6}, "mean_difference": 0.0, "mean_absolute_difference_as_percent_of_the_mean_size": null, "mean_absolute_difference_in_changes_between_members_as_percent_of_their_mean_size": null}, "RPBE against rev-vdW-DF2": {"on_each_member's_sign": {"agree": 0, "disagree": 0, "too_close_to_tell": 4}, "on_each_pair's_order": {"agree": 0, "disagree": 0, "too_close_to_tell": 6}, "mean_difference": 0.0, "mean_absolute_difference_as_percent_of_the_mean_size": null, "mean_absolute_difference_in_changes_between_members_as_percent_of_their_mean_size": null}}}]}